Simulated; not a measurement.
{"property": "local vibrational modes of a defect", "host": "diamond", "formula": "C", "defect": "As on a site of C paired with an interstitial C", "symbol": "As_C–C_i", "charge": "-1", "space_group_of_the_host": "Fd-3m", "series": ["Local modes of an interstitial C paired with another defect, in diamond", "Local modes of As_C–C_i in diamond, by charge", "Local modes of As_C–C_i(-1) across hosts"], "method": "Every value is calculated by DFT, and not measured, in the plane-wave PAW program VASP 6.6.1, and is in the meta-GGA r²SCAN unless it's under another method's name. The cell has 96 sites, on the lattice of r²SCAN in our DFT code, with one mean-value k-point, a cutoff of 500 eV and the PAW files As_GW and C_GW_new. Its charge has a uniform background, and its forces no correction for that. Each run began with a rough one in PBEsol, from neutral atoms, whose mismatch in charge can set off a BRMIX warning there. The form and spin that it starts from were the lowest at this charge in HSE06, in a search of many sites, shapes and spins in our DFT code, on an earlier build, and in further relaxations that bettered it, in which this charge is stable for some Fermi levels. That leaves out states whose carrier spreads into the host's bands. Such a search misses a lower form in about 4% of cases. r²SCAN relaxed that start, and moved the light atom (C#1) by ±0.02 Å along three axes. The other force constants began as the perfect supercell's in r²SCAN, with guessed springs for new bonds. Those that a local mode needs were then calculated, by further moves along it, until at least 95% of it lay along calculated moves. That analysis is by our own code. To compare methods, the screened hybrid HSE06 and the GGAs PBEsol and RPBE were each set to relax the defect in that cell, and to move it there along the highest of those modes, up to three (only the highest of a degenerate set), allowing for a small change in their shape. All keep that one lattice. Each method's own would change its values. There is no dispersion term, spin–orbit coupling, temperature or zero-point expansion of the lattice.", "lab_check": "For modes of heavier atoms, r²SCAN passed a check against 45 measured lines in semiconductors, with none in an oxide. It found no mode for one. Its harmonic values of the rest were 2.0% off on average and 9% at worst, and its changes between defects in one host were 8% off, with the right sign in 269 of the 270 that were over 3%. HSE06 was about 2% off, and PBEsol and RPBE 3 to 4% too low. Over both H and heavier atoms, 45 isotope shifts were 4.6% off. Most of the measured lines were read in abstracts, reviews and tables, and no mode in a gap of the host's bands was among them.", "known_error": "In 95 defects in oxides, nitrides and other crystals with wide gaps, a cell of about twice this size changed local modes by 0.5% on average and 2.6% at most, but for one that relaxed otherwise. A 2×2×2 k-mesh changed those of about 120 defects by 0.2% on average and 3% at most. Harder PAW files at 950 eV changed 115 defects' modes by 0.5% on average and 7% at most. Moving every atom changed three defects' by at most 0.2%. A mode near a band's edge can count as local in one cell and not in another, and one can be missed if it's weakly localised, above all in a gap, or if it lies mostly on a displaced neighbour. Under 1,000 cm⁻¹ HSE06's values, which come from its forces, are now and then rough. ", "definitions": "A local mode here lies outside the perfect crystal's phonon bands (over 1% above their top, or in a gap and 2.5% clear of them), and has at least 30% of its kinetic energy on the light atoms and their neighbours. The defect's other atoms may have modes of their own, which are given apart, and only where they were calculated and lie over 2% above the bands. The point group is that of the atoms within about 3 Å of the defect, to 0.05 Å. Modes that it makes degenerate are given as one, at their mean, since the cell's shape and its k-points can split them, and can lower the point group too. Wavenumbers are harmonic unless they're called anharmonic, and are for each element's commonest isotope. Whether a mode shows in infrared absorption or Raman scattering isn't calculated. A light atom's force constants and own wavenumbers are with every other atom held, along its three principal axes, and aren't lines of a spectrum. Its quartiles are those of the wavenumbers among which its kinetic energy along that axis is shared once all atoms move. Inside the host's bands these are rough, since they rest mostly on the perfect crystal's force constants, and are no sharp lines. A small v is a vacancy.", "structure_in_r²SCAN": {"shape": "One As lies 0.42 Å from a 4-fold site of C, with 8 C at 1.88 to 2.44 Å. One C lies 0.88 Å from a 4-fold site of C, with 3 C at 1.29 to 1.37 Å. One C lies 0.87 Å from a 4-fold site of C, with 3 C at 1.29 to 1.37 Å. A 4-fold site of C is empty, 1.12 Å from the As, 1.46 Å from the C and 1.47 Å from the C. Of the host's other atoms, these have drawn apart: C–C from 1.54 to 2.36 Å and C–C from 1.54 to 2.37 Å.", "point_group": "Cs", "atoms_Å": {"C#1": "0.000 0.000 0.000", "C#2": "-0.907 -0.005 -0.913", "C#3": "1.198 0.547 -0.187", "C#4": "-0.290 -0.765 1.094", "As#5": "0.590 1.837 -1.490", "C#6": "-0.712 0.541 -2.105", "C#7": "-2.005 -0.768 -0.616"}, "largest_force_left_eV/Å": 0.009}, "electrons_in_r²SCAN": {"net_spin_μB": 0, "least_gap_within_one_spin_at_the_k_point_eV": 3.64, "energies_of_other_net_spins_above_it_unrelaxed_eV": {"2 μB": 3.18}}, "top_of_the_host's_phonon_bands_in_r²SCAN": "1349 cm⁻¹, from the force constants of a perfect cell of 216 sites.", "local_modes": [{"r²SCAN_wavenumber_cm⁻¹": 1986, "degeneracy": 1, "lies": "47% above the host's phonon bands", "shares_of_its_kinetic_energy": {"C#2": 0.44, "C#1": 0.37, "C#6": 0.11, "C#3": 0.07}, "moves_for_a_longest_of_1": {"C#1": "0.79 0.16 0.42", "C#2": "-0.36 0.23 -0.91", "C#3": "-0.36 -0.15 -0.01", "C#6": "0.00 -0.20 0.46", "C#7": "-0.03 -0.03 0.03"}, "changes_of_bonds_with_those_moves": {"C#1–C#2": 1.75, "C#1–C#3": -1.11}, "direction_of_C#1's_move": "20° from a ⟨110⟩ direction", "isotopes_in_r²SCAN": [{"change": "¹³C in place of ¹²C at C#1", "wavenumber_cm⁻¹": 1961, "shift_cm⁻¹": -24.8}, {"change": "¹³C in place of ¹²C at C#2", "wavenumber_cm⁻¹": 1955, "shift_cm⁻¹": -31.2}], "by_method_cm⁻¹": {"r²SCAN": 1986, "HSE06": 2010, "PBEsol": 1957, "RPBE": 1963}, "methods'_range_as_%_of_their_mean": 2.7}, {"r²SCAN_wavenumber_cm⁻¹": 1891, "degeneracy": 1, "lies": "40% above the host's phonon bands", "shares_of_its_kinetic_energy": {"C#1": 0.33, "C#2": 0.29, "C#3": 0.15, "C#6": 0.14, "C#7": 0.04, "C#4": 0.04}, "moves_for_a_longest_of_1": {"C#1": "-0.79 -0.51 0.34", "C#2": "0.50 0.51 -0.62", "C#3": "0.62 0.29 -0.07", "C#4": "0.10 0.20 -0.24", "C#6": "-0.08 -0.28 0.58", "C#7": "-0.26 -0.21 0.10"}, "changes_of_bonds_with_those_moves": {"C#1–C#2": -0.24, "C#1–C#3": 1.66, "C#1–C#4": -1.05}, "direction_of_C#1's_move": "19° from a ⟨111⟩ direction", "isotopes_in_r²SCAN": [{"change": "¹³C in place of ¹²C at C#1", "wavenumber_cm⁻¹": 1866, "shift_cm⁻¹": -24.6}], "by_method_cm⁻¹": {"r²SCAN": 1891, "HSE06": 1902, "PBEsol": 1860, "RPBE": 1866}, "methods'_range_as_%_of_their_mean": 2.2}, {"r²SCAN_wavenumber_cm⁻¹": 1816, "degeneracy": 1, "lies": "35% above the host's phonon bands", "motion": "It mainly stretches C#4–C#1.", "shares_of_its_kinetic_energy": {"C#1": 0.34, "C#2": 0.29, "C#4": 0.13, "C#7": 0.1, "C#3": 0.06, "C#6": 0.05}, "moves_for_a_longest_of_1": {"C#1": "0.09 0.46 -0.89", "C#2": "0.83 0.41 -0.03", "C#3": "-0.39 -0.17 0.04", "C#4": "-0.06 -0.35 0.50", "C#6": "-0.03 -0.16 0.35", "C#7": "-0.45 -0.32 0.05"}, "changes_of_bonds_with_those_moves": {"C#1–C#2": -1.13, "C#1–C#3": -0.81, "C#1–C#4": 1.59}, "direction_of_C#1's_move": "18° from a ⟨110⟩ direction", "isotopes_in_r²SCAN": [{"change": "¹³C in place of ¹²C at C#1", "wavenumber_cm⁻¹": 1789, "shift_cm⁻¹": -26.4}, {"change": "¹³C in place of ¹²C at C#2", "wavenumber_cm⁻¹": 1793, "shift_cm⁻¹": -23.2}], "by_method_cm⁻¹": {"r²SCAN": 1816, "HSE06": 1832, "PBEsol": 1787, "RPBE": 1794}, "methods'_range_as_%_of_their_mean": 2.5}, {"r²SCAN_wavenumber_cm⁻¹": 1547, "degeneracy": 1, "lies": "15% above the host's phonon bands", "motion": "It mainly stretches C#4–C#1.", "shares_of_its_kinetic_energy": {"C#7": 0.23, "C#4": 0.22, "C#3": 0.13, "C#6": 0.13, "C#2": 0.12, "C#1": 0.11}, "moves_for_a_longest_of_1": {"C#1": "-0.28 0.19 -0.58", "C#2": "-0.61 -0.22 -0.27", "C#3": "0.65 0.33 0.12", "C#4": "-0.10 -0.53 0.80", "C#6": "0.13 -0.33 0.64", "C#7": "0.83 0.55 -0.09"}, "changes_of_bonds_with_those_moves": {"C#1–C#3": 0.8, "C#1–C#4": 1.47}, "isotopes_in_r²SCAN": [{"change": "¹³C in place of ¹²C at C#1", "wavenumber_cm⁻¹": 1540, "shift_cm⁻¹": -7.0}]}], "modes_above_the_bands_on_the_defect's_other_atoms": [{"r²SCAN_wavenumber_cm⁻¹": 1564, "atom_with_the_largest_share": "C (50%), 2.0 Å from the nearest light atom, with C at 1.41 Å, C at 1.51 Å, C at 1.52 Å and C at 1.59 Å"}], "light_atoms_in_r²SCAN": [{"atom": "C#1", "neighbours_Å": {"C#2": 1.287, "C#3": 1.33, "C#4": 1.366}, "principal_axes": [{"axis": "0.91 0.42 0.00", "force_constant_eV/Å²": 110.8, "own_wavenumber_cm⁻¹": 1585, "quartiles_cm⁻¹": [880, 1890, 1990]}, {"axis": "0.16 -0.36 0.92", "force_constant_eV/Å²": 93.0, "own_wavenumber_cm⁻¹": 1452, "quartiles_cm⁻¹": [790, 1550, 1820]}, {"axis": "0.38 -0.84 -0.39", "force_constant_eV/Å²": 22.2, "own_wavenumber_cm⁻¹": 709, "quartiles_cm⁻¹": [590, 670, 800]}]}], "bonds_by_method_Å": {"mean from C#1 to C#2 and C#3": {"r²SCAN": 1.309, "HSE06": 1.309, "PBEsol": 1.315, "RPBE": 1.315}}, "host_crystal": {"primitive_cell_Å": ["0.0000 1.7799 -1.7799", "-1.7799 -1.7799 0.0000", "0.0000 1.7799 1.7799"], "supercell_matrices": {"96 sites": [[2, 4, 4], [0, 4, 1], [-2, 0, 3]]}}, "run_times": ["r²SCAN relaxation, force constants and local modes, in VASP, in the small cell (97 atoms): 1,290 s on 16 vCPUs (Intel Xeon).", "HSE06 relaxation and displacements, in VASP, in the small cell (97 atoms): 1,121 s on 16 vCPUs (Intel Xeon).", "PBEsol relaxation and displacements, in VASP, in the small cell (97 atoms): 196 s on 16 vCPUs (AMD EPYC).", "RPBE relaxation and displacements, in VASP, in the small cell (97 atoms): 315 s on 16 vCPUs (AMD EPYC).", "r²SCAN single point at another spin, in VASP, in the small cell (97 atoms): 111 s on 16 vCPUs (AMD EPYC)."]}